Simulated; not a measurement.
{"title": "N dissolved in Fe, between its sites and at its vacancies", "series": ["Light impurities in Fe, at vacancies", "Light impurities in Fe, between the sites", "N in elemental metals, at vacancies", "N in elemental metals, between the sites"], "method": "Plane-wave PAW DFT in VASP 6.6.1, in a neutral periodic cell of the ideal crystal, of fixed size, with no spin–orbit coupling. The crystal is treated as wholly ferromagnetic, even above its Curie point, and RPBE leads since r²SCAN overstates such metals' magnetism. No other magnetic order was tried. The learned potentials PET-OMat-S 1.0 and PET-MAD-S 1.6 proposed structures and shaped the optimiser's steps, and give none of the values. PET-MAD-S 1.6 found no usable interstitial path here. RPBE relaxed them with quicker settings: a coarse 2×2×2 k-mesh, a smearing of 0.2 eV, a cutoff of 400 eV, and softer PAW datasets, some with fewer semicore shells. Those also gave the guest's force constants, by central differences with the host held still. Its final energies are single points at 500 eV, with the recommended or harder datasets, on a 5×5×5 mesh in the coarse mesh's density (Harris's energy), extrapolated from a smearing of 0.1 eV to none. For those each structure was given any symmetry that it had within 0.1 Å, and stretched to those datasets' lattice, which was relaxed at 800 eV. r²SCAN and PBEsol gave single points at those structures on the coarse mesh, stretched to each one's own lattice, and take RPBE's correction for the mesh and its force constants. Each relaxed its own gases and elements.", "search": "Each potential relaxed the guest from starts all over the crystal and within 2.8 Å of each vacancy, and shook the lowest forms. RPBE screened the unlike low ones by single points, and relaxed the likeliest. A lower form can be missed, and the guest meets no other defect or guest. Twenty random cases were searched again, harder and from another seed but with the same potentials. They gave no lower interstitial, and one trap that was 0.04 eV lower. ", "definitions": "A solution energy is that of putting one guest atom in the crystal, in the lowest form found, and is positive where that costs energy. It's static unless it has the zero-point energies, of the guest and the gas alone. At a vacancy the guest may take the empty site or lie beside it, and the removed atom joins the host. A binding energy is that gained when an interstitial guest meets a vacancy that is already there. A solubility is the guests per host atom in equilibrium with 1 bar of each named gas, for an ideal gas and guests that don't meet. Above about −2 it only says how far the guest's activity must fall for the solution to be dilute, and any compound that the guest forms with the host would cap it. Values at a temperature count the guest's own harmonic vibrations and its equivalent places, but not the host's vibrations, expansion, melting or changes of phase, which can be worth a decade or two. A relaxation volume is the defect's swelling of the crystal at a fixed shape: the rise in the cell's pressure times its volume, over the bulk modulus for an even scaling of the perfect crystal. A free crystal's can differ much where the crystal is anisotropic or its atoms shift under pressure, and a small one even in sign. The strain energy is roughly what the even swelling would release, and hasn't been taken off.", "known_errors": "The main method was set against measurements of B, C, N or O in metals, few of which are the metals of chips: 4 heats of solution were off by 35% on average (0.32 eV, at worst 0.76, and 1 too high), and their changes between hosts by 29%, with the right sign in 3 of the 3 large ones; 3 heats of solution under −2 eV were off by 3% on average (0.18 eV, at worst 0.25, and 2 too high), and their changes between hosts by 15%, with the right sign in 2 of the 2 large ones; 3 solubilities were off by 1.6 decades on average (at worst 1.6, and 1 too high). That missed our marks for the heats of solution. Any other quantity here is unchecked. In tests, a still finer mesh moved solution and binding energies by up to 0.07 eV (6%) in eight cases, harder datasets at 600 eV by up to 0.04 eV (1%) in six, and a self-consistent density moved five solution energies by up to 0.03 eV (1%). Seventeen metals' vacancies were within 3% of a second program's. The fine mesh's own correction can be 0.6 eV (20 to 60%), so the other methods, which borrow it, aren't wholly independent. The cell's size wasn't tested. Relaxation volumes come from the coarse mesh, and were up to 12% off for five interstitials, and probably about 20% for copper's vacancy, though one doubtful test gave 50%.", "host": {"name": "Fe", "structure": "body-centred cubic", "space_group": "Im-3m (229)", "RPBE lattice constants, Å": [2.862, 2.862, 2.862], "RPBE bulk modulus, under a uniform stretch with no relaxation, GPa": 164, "supercell": "108 sites, about 12 Å or more from their images", "moment, μB per atom": {"RPBE": 2.27, "r²SCAN": 2.71, "PBEsol": 2.08}}, "forms": {"as an interstitial": {"solution energy, eV": {"from N₂ gas": {"static": {"RPBE": 0.32, "r²SCAN": -0.31, "PBEsol": -0.02}, "with zero-point energies": {"RPBE": 0.34, "r²SCAN": -0.29, "PBEsol": 0.0}}, "from NH₃, leaving H₂": {"static": {"RPBE": 1.14, "r²SCAN": 0.68, "PBEsol": 1.21}, "with zero-point energies": {"RPBE": 0.73, "r²SCAN": 0.26, "PBEsol": 0.79}}}, "agreement": "RPBE, r²SCAN and PBEsol put the static solution energy from N₂ gas from -0.31 to 0.32 eV, a spread of 197% of RPBE's value, and differ on its sign.", "log₁₀ of the solubility in this form": {"under N₂": {"100 °C": {"RPBE": -8.3, "r²SCAN": 0.3, "PBEsol": -3.7}, "400 °C": {"RPBE": -6.3, "r²SCAN": -1.6, "PBEsol": -3.8}, "800 °C": {"RPBE": -5.4, "r²SCAN": -2.4, "PBEsol": -3.7}}, "under NH₃ and H₂": {"100 °C": {"RPBE": -9.4, "r²SCAN": -3.0, "PBEsol": -10.2}, "400 °C": {"RPBE": -4.4, "r²SCAN": -0.8, "PBEsol": -4.8}, "800 °C": {"RPBE": -1.9, "r²SCAN": 0.4, "PBEsol": -2.1}}}, "RPBE's lowest form": {"form": "The guest lies 1.43 Å from the nearest site, which is one of Fe.", "guest's nearest atoms' distances, Å": {"Fe": [1.77, 1.77, 1.99, 1.99, 1.99, 1.99]}, "guest's Bader charge, e": -1.21, "guest's Bader volume, Å³": 7.9, "guest's moment, μB": -0.11, "change in the cell's moment, μB": 0.4, "quanta of the guest's vibrations, meV": [45, 45, 98], "relaxation volume, Å³": 11.6, "strain energy of the fixed cell, eV": 0.05, "atoms around the guest (x y z from it, Å)": "Fe 0.00 0.00 -1.77; Fe 0.00 0.00 1.77; Fe 1.40 -1.40 0.00; Fe -1.40 1.40 0.00; Fe -1.40 -1.40 0.00; Fe 1.40 1.40 0.00; Fe 2.87 0.00 1.46; Fe 0.00 2.87 1.46; Fe 0.00 -2.87 -1.46; Fe -2.87 0.00 -1.46; Fe 0.00 -2.87 1.46; Fe -2.87 0.00 1.46; Fe 2.87 0.00 -1.46; Fe 0.00 2.87 -1.46"}}, "at a vacancy": {"lone vacancy's formation energy, eV": {"RPBE": 2.0, "r²SCAN": 2.07, "PBEsol": 2.44}, "solution energy, with the making of the vacancy, eV": {"from N₂ gas": {"static": {"RPBE": 1.62, "r²SCAN": 1.38, "PBEsol": 1.22}, "with zero-point energies": {"RPBE": 1.64, "r²SCAN": 1.39, "PBEsol": 1.24}}, "from NH₃, leaving H₂": {"static": {"RPBE": 2.43, "r²SCAN": 2.37, "PBEsol": 2.45}, "with zero-point energies": {"RPBE": 2.02, "r²SCAN": 1.94, "PBEsol": 2.04}}}, "binding energy, eV": {"static": {"RPBE": 0.71, "r²SCAN": 0.38, "PBEsol": 1.19}, "with zero-point energies": {"RPBE": 0.71, "r²SCAN": 0.38, "PBEsol": 1.19}}, "agreement": "RPBE, r²SCAN and PBEsol put the static binding energy from 0.38 to 1.19 eV, a spread of 114% of RPBE's value.", "log₁₀ of the vacancies per host atom that would trap half of the guests": {"100 °C": {"RPBE": -9.8, "r²SCAN": -5.4, "PBEsol": -16.4}, "400 °C": {"RPBE": -5.5, "r²SCAN": -3.1, "PBEsol": -9.2}, "800 °C": {"RPBE": -3.6, "r²SCAN": -2.0, "PBEsol": -5.8}}, "log₁₀ of the solubility in this form, with vacancies in equilibrium": {"under N₂": {"100 °C": {"RPBE": -25.5, "r²SCAN": -22.3, "PBEsol": -20.2}, "400 °C": {"RPBE": -15.8, "r²SCAN": -14.0, "PBEsol": -12.9}, "800 °C": {"RPBE": -11.2, "r²SCAN": -10.1, "PBEsol": -9.4}}, "under NH₃ and H₂": {"100 °C": {"RPBE": -26.6, "r²SCAN": -25.5, "PBEsol": -26.8}, "400 °C": {"RPBE": -13.8, "r²SCAN": -13.2, "PBEsol": -13.9}, "800 °C": {"RPBE": -7.7, "r²SCAN": -7.3, "PBEsol": -7.8}}}, "in RPBE": {"form": "The guest lies 1.31 Å from the nearest site, which is one of Fe. Site with no atom of its own within 0.7 Å: Fe (1.3 Å from the guest).", "guest's nearest atoms' distances, Å": {"Fe": [1.81, 1.92, 1.92, 1.92, 1.92]}, "guest's Bader charge, e": -1.1, "guest's Bader volume, Å³": 9.2, "guest's moment, μB": -0.13, "change in the cell's moment, μB": -1.4, "quanta of the guest's vibrations, meV": [60, 60, 67], "relaxation volume, Å³": 2.8, "strain energy of the fixed cell, eV": 0.0, "atoms around the guest (x y z from it, Å)": "Fe 1.81 0.00 0.00; Fe 0.08 -1.36 1.36; Fe 0.08 1.36 -1.36; Fe 0.08 -1.36 -1.36; Fe 0.08 1.36 1.36; Fe -1.32 -2.90 0.00; Fe -1.32 0.00 2.90; Fe -1.32 0.00 -2.90; Fe -1.32 2.90 0.00; Fe 1.56 0.00 2.86; Fe 1.56 -2.86 0.00; Fe 1.56 2.86 0.00; Fe 1.56 0.00 -2.86; Fe -2.72 -1.39 -1.39; Fe -2.72 1.39 1.39; Fe -2.72 -1.39 1.39; Fe -2.72 1.39 -1.39"}}}, "run_times": ["a perfect crystal, relaxed in r²SCAN in VASP, 2 runs (1 atoms): 82 to 92 s each on 32 vCPUs (AMD EPYC, Intel Xeon).", "a perfect crystal, relaxed in PBEsol in VASP, 2 runs (1 atoms): 87 to 93 s each on 32 vCPUs (AMD EPYC).", "a perfect crystal, relaxed in RPBE in VASP, 3 runs (1 atoms): 46 to 100 s each on 32 vCPUs (AMD EPYC, Intel Xeon).", "a reference gas, relaxed in r²SCAN in VASP, with its vibrations, 3 runs (2 to 4 atoms): 197 to 542 s each on 16 vCPUs (AMD EPYC).", "a reference gas, relaxed in PBEsol in VASP, with its vibrations, 3 runs (2 to 4 atoms): 131 to 211 s each on 16 vCPUs (AMD EPYC).", "a reference gas, relaxed in RPBE in VASP, with its vibrations, 3 runs (2 to 4 atoms): 90 to 210 s each on 16 vCPUs (AMD EPYC).", "single points in RPBE in VASP, with Bader charges by critic2, and RPBE's levels on the fine mesh, 5 runs (107 to 109 atoms): 3,296 to 6,132 s each on 32 vCPUs (AMD EPYC, Intel Xeon).", "a r²SCAN single point in VASP, on the coarse mesh, 5 runs (107 to 109 atoms): 3,121 to 8,876 s each on 16 vCPUs (AMD EPYC, Intel Xeon).", "a PBEsol single point in VASP, on the coarse mesh, 5 runs (107 to 109 atoms): 1,959 to 4,128 s each on 16 vCPUs (AMD EPYC, Intel Xeon).", "a search for forms and paths with the learned potential PET-OMat-S 1.0, which only proposes structures (109 atoms): 519 s on 8 vCPUs (AMD EPYC).", "a search for forms and paths with the learned potential PET-MAD-S 1.6, which only proposes structures (109 atoms): 189 s on 8 vCPUs (AMD EPYC).", "the choice of the next runs, with any further paths from the learned potential PET-OMat-S 1.0, 3 runs: 2 to 3 s each on 4 vCPUs (AMD EPYC, Intel Xeon).", "a RPBE single point in VASP, to screen a proposed structure, 7 runs (107 to 109 atoms): 1,358 to 1,766 s each on 16 vCPUs (AMD EPYC, Intel Xeon).", "a RPBE relaxation in VASP, with the guest's force constants, 2 runs (108 to 109 atoms): 3,370 to 4,296 s each on 32 vCPUs (AMD EPYC, Intel Xeon).", "a RPBE search for a saddle in VASP, with the guest's force constants and a descent to its ends (109 atoms): 6,699 s on 32 vCPUs (AMD EPYC).", "a search for single sites' forms with the learned potential PET-MAD-S 1.6, which only proposes structures (107 atoms): 349 s on 4 vCPUs (AMD EPYC).", "a search for single sites' forms with the learned potential PET-OMat-S 1.0, which only proposes structures (107 atoms): 123 s on 4 vCPUs (AMD EPYC).", "a RPBE relaxation in VASP (107 atoms): 1,903 s on 32 vCPUs (AMD EPYC).", "a search for the guest's forms at a vacancy with the learned potential PET-OMat-S 1.0, which only proposes structures (108 atoms): 91 s on 8 vCPUs (Intel Xeon).", "a search for the guest's forms at a vacancy with the learned potential PET-MAD-S 1.6, which only proposes structures (108 atoms): 346 s on 8 vCPUs (AMD EPYC)."]}